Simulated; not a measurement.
{"series": "Wet etching by H₃O⁺ (hydrolysis), with 3 further water molecules: Si(SiH₃)–H, with H or OH on the centre", "what_changes": "the number of OH groups on the centre", "about": "These values are gathered from the members' own records, and the series may have further members that aren't given here. A pair of members is compared in the methods that have both. The methods disagree on it if two put it in opposite orders, each by more than any stated margin, and it's otherwise too close to tell if one is within that margin. Signs are counted likewise. A percentage is null where the mean size is within the margin. Agreement between methods doesn't show that they're right.", "quantities": [{"quantity": "the free-energy barrier at 25 °C, in kJ/mol, as the largest rise from the separate reactants, their complex or an intermediate", "methods_and_checks": ["Each cluster is a free molecule, whose name gives the bond that breaks after a dash, or as atoms 1 and 2 of its SMILES, and one step's rate isn't a film's etch rate. The functionals' values are def2-TZVPD single points by PySCF 2.15.1, in SMD water unless another continuum is named, on B3LYP-D4's structures, which a learned potential proposed, and with B3LYP-D4's vibrations. Any CCSD(T) is Psi4 1.11's DLPNO, with MP2's correction to the basis limit and ωB97M-V's solvation. The separate reactants are the cluster alone, and the etchant with its waters, each at 1 mol/L but for water, which is pure. Every method's barrier is along the path whose top is the lowest found by ωB97M-V, though it may start from a minimum beside that path, and every method's highest free energy is on that same path, which needn't be the lowest by the other methods. These calculations missed their check against measurements. ωB97M-V's barriers are 13 kJ/mol (17%) off on average for molecules in water, and order 49 of 53 clearly different pairs rightly, but its differences are about as far off as the measured ones are large. Against films' etch rates it's 27 kJ/mol (30%) off for Si, Ge and their compounds, and 44 (54%) too low for metals' oxides. It orders only 24 of 35 clear pairs of films rightly, and wrongly makes nitride faster than silica in dilute HF, and Ge slower than Si in H₂O₂.", "H₃O⁺ has to stay beside the bond, and one of its own few waters attacks, so its barrier is probably higher than in a bath. ", "Water's own path also runs in such a bath, so a barrier above water's doesn't mean that this etchant slows the step."], "members": [{"member": "SiH₂(SiH₃)–H", "note": "Direct. Its record lists a doubt.", "PBE0-D3(BJ)": 127.0, "r²SCAN-D4": 119.5, "LC-ωPBE-D3(BJ)": 135.1, "CCSD(T)": 142.7, "ωB97M-V in C-PCM": 132.8}, {"member": "Si(SiH₃)(OH)₂–H", "note": "Direct.", "PBE0-D3(BJ)": 104.5, "r²SCAN-D4": 91.3, "LC-ωPBE-D3(BJ)": 115.4, "CCSD(T)": 122.0, "ωB97M-V in C-PCM": 118.3}]}, {"quantity": "the path's highest free energy above the separate reactants at 25 °C, in kJ/mol", "methods_and_checks": ["Each cluster is a free molecule, whose name gives the bond that breaks after a dash, or as atoms 1 and 2 of its SMILES, and one step's rate isn't a film's etch rate. The functionals' values are def2-TZVPD single points by PySCF 2.15.1, in SMD water unless another continuum is named, on B3LYP-D4's structures, which a learned potential proposed, and with B3LYP-D4's vibrations. Any CCSD(T) is Psi4 1.11's DLPNO, with MP2's correction to the basis limit and ωB97M-V's solvation. The separate reactants are the cluster alone, and the etchant with its waters, each at 1 mol/L but for water, which is pure. Every method's barrier is along the path whose top is the lowest found by ωB97M-V, though it may start from a minimum beside that path, and every method's highest free energy is on that same path, which needn't be the lowest by the other methods. These calculations missed their check against measurements. ωB97M-V's barriers are 13 kJ/mol (17%) off on average for molecules in water, and order 49 of 53 clearly different pairs rightly, but its differences are about as far off as the measured ones are large. Against films' etch rates it's 27 kJ/mol (30%) off for Si, Ge and their compounds, and 44 (54%) too low for metals' oxides. It orders only 24 of 35 clear pairs of films rightly, and wrongly makes nitride faster than silica in dilute HF, and Ge slower than Si in H₂O₂.", "H₃O⁺ has to stay beside the bond, and one of its own few waters attacks, so its barrier is probably higher than in a bath. ", "Water's own path also runs in such a bath, so a barrier above water's doesn't mean that this etchant slows the step."], "members": [{"member": "SiH₂(SiH₃)–H", "PBE0-D3(BJ)": 127.0, "r²SCAN-D4": 119.5, "LC-ωPBE-D3(BJ)": 135.1, "CCSD(T)": 142.7, "ωB97M-V in C-PCM": 132.8}, {"member": "Si(SiH₃)(OH)₂–H", "PBE0-D3(BJ)": 104.5, "r²SCAN-D4": 91.3, "LC-ωPBE-D3(BJ)": 115.4, "CCSD(T)": 122.0, "ωB97M-V in C-PCM": 118.3}]}]}